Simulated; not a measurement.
{"property": "nucleation of a metal on a surface: a small cluster", "metal": "Pt", "atoms": 3, "substrate": "TiN(111), with a full layer of F in the places of the next N", "series": ["Pt clusters on TiN(111), with a full layer of F in the places of the next N, by the number of atoms", "Clusters of 3 atoms on TiN(111), with a full layer of F in the places of the next N, by the metal", "Clusters of 3 Pt atoms, by the substrate"], "slab": "The slab was cut from the bulk crystal, with 7 atomic layers, of which 4 are Ti. The lowest 3 are held at the bulk's places. A held layer of O covers its back. Its cell has 108 atoms. The full, ordered layer is an idealised ending.", "method": "Plane-wave PAW DFT, with a dipole correction, a 3×3 k-mesh and 0.15 eV of Gaussian smearing, from which the energies are extrapolated to none. r²SCAN+rVV10 (cutoff 570 eV) chose the structures. RPBE (510 eV) and PBEsol (510 eV) relaxed those again wherever they give a value, with no wider search. All are on r²SCAN+rVV10's lattice. In the DFT code each final energy had a search for lower electronic states with collinear spins, which doesn't try every magnetic order. There is no spin–orbit, zero-point or thermal term, and no vibrations were calculated. The free atom is in each method's lowest state, which needn't be the real atom's.", "search": "The learned potentials PET-MAD-S v1.6.0 and PET-OMat-S v1.0.0 (with D3) and a third one relaxed 594 random, grown and altered starts, some of them as deep as the lone adatom, and any that split or came within 4.3 Å of its periodic image was dropped. r²SCAN+rVV10 at 450 eV on a 2×2 k-mesh shifted off Γ began to relax 12 of their low structures, and went on with 3, of which 2 had the full settings. A potential also chose some of the relaxations' steps, but every structure here ends on DFT's own forces (at most 0.06 eV/Å, or 0.08 in the other relaxed methods). The lone adatom was relaxed from a structure that another search had found.", "definitions": "On the learned potentials most of this metal's clusters break bonds of this surface, so flat and heaped ones aren't compared. The energies are of the lowest structure that was met by relaxing clusters onto the surface, and include any reaction, so the binding against free atoms is only a lower bound. A positive binding is a gain.", "known_errors": "This method missed our own marks against measurements. In r²SCAN+rVV10, dimers' binding on metals had a median error of 47% (0.09 eV; always guessing the measured median gives 34%), too strong in 6 of 14, with the right sign in 10 of 11 changes over 0.1 eV. Lone atoms' binding, nearly all on metals, had a median error of 26% (0.53 eV; always guessing the measured median gives 15%), too strong in 21 of 26, with the right sign in 48 of 62 changes over 0.1 eV. Whether the flat cluster of six is the lower gave the observed wetting in 50 of 59 pairs, and wrongly said 'wets' in 9 and 'does not wet' in 0, while guessing that metals alone are wetted gets 50. No nitride, silica or passivated face was among these. A search of twice the effort from another seed, on 5 random pairs of this sort, ended over 0.1 eV lower for 3 of 10 structures and as much higher for 1 (by at most 0.6 eV, or 4% of that one's binding against free atoms).", "doubts": ["Some of these results are doubtful; see the notes after them."], "energies_eV": {"binding per atom, against lone adatoms": {"r²SCAN+rVV10": 0.94, "RPBE": 1.6, "PBEsol": 1.06}, "energy per atom over the bulk metal": {"r²SCAN+rVV10": 1.17, "RPBE": 0.66, "PBEsol": 1.4}, "binding per atom, against free atoms": {"r²SCAN+rVV10": 4.94, "RPBE": 4.17, "PBEsol": 5.02}}, "agreement_on_the_sign": {"binding per atom, against lone adatoms": "all 3 methods agree"}, "structures_in_r²SCAN+rVV10": {"surface_cell_ang": [[10.35, 0.0], [-5.17, 8.96]], "lowest": {"shape": "planar", "distances_between_neighbours_ang": [2.71, 2.75, 2.9], "each_atom's_nearest_in_the_slab_ang": ["Ti 2.48, Ti 2.49, Ti 2.56", "Ti 2.49, Ti 2.52, Ti 2.57, F 2.75", "Ti 2.50, Ti 2.56, Ti 2.58"], "heights_over_the_clean_slab's_highest_atom_but_H_ang": [0.65, 0.82, 0.68], "slab_bonds_parted": {"F–Ti": 11, "N–Ti": 3, "Ti–Ti": 8}, "largest_move_of_a_slab_atom_but_H_ang": 4.98, "bader_charge_e": -2.44, "atoms'_Hirshfeld_moments_muB": [0.0, 0.0, 0.0], "moment_of_the_cell_muB": 0.0, "work_function_eV": 5.13, "binding_within_the_cluster_lifted_off_and_frozen_eV": 5.93, "binding_of_that_frozen_cluster_to_the_slab_eV": 8.89, "distance_to_its_periodic_image_ang": 7.9, "atoms_from_its_middle_ang": ["Pt 0.78 -1.46 -0.07", "Pt -1.54 0.01 0.11", "Pt 0.75 1.45 -0.04"], "nearest_slab_atoms_ang": ["Ti 1.63 0.01 -1.89", "Ti -3.61 -0.86 1.17", "Ti 1.62 -2.94 -1.89", "Ti -1.01 -1.45 -1.89", "Ti 1.61 2.96 -1.91", "Ti -1.01 1.49 -1.92", "F -2.72 -0.23 2.58", "F 3.50 0.02 -0.77", "F 0.79 -4.55 -0.79", "F 3.47 -3.01 -0.78", "F 3.42 3.02 -0.79", "F -1.89 3.10 -0.75", "F -1.88 -3.10 -0.77", "F 0.79 4.58 -0.78", "F -4.43 -1.57 -0.72"]}}, "lone_adatom": {"binding_against_the_free_atom_eV": {"r²SCAN+rVV10": 4.0, "RPBE": 2.57, "PBEsol": 3.96}, "in_r²SCAN+rVV10": {"each_atom's_nearest_in_the_slab_ang": ["Ti 2.46, Ti 2.53, Ti 2.53"], "heights_over_the_clean_slab's_highest_atom_but_H_ang": [0.64], "slab_bonds_parted": {"F–Ti": 2}, "largest_move_of_a_slab_atom_but_H_ang": 3.15, "bader_charge_e": -0.86, "atoms'_Hirshfeld_moments_muB": [0.0], "moment_of_the_cell_muB": 0.0, "work_function_eV": 4.53}}, "free_atom's_unpaired_electrons": {"r²SCAN+rVV10": 2.0, "RPBE": 2.0, "PBEsol": 2.0}, "bulk_metal_cohesive_energy_eV": {"r²SCAN+rVV10": 6.11, "RPBE": 4.83, "PBEsol": 6.41}, "clean_slab_in_r²SCAN+rVV10": {"work_function_eV": 4.28}, "other_runs": "Those of the lone adatom, the clean slab and the other references are in this pair's record of two atoms, and each smaller cluster's in its own.", "notes_on_the_results": {"doubts": ["Under the lowest cluster of 2, a slab atom over 4.5 Å away moved by 2.9 Å, so its energy may include a change of the surface itself.", "On the learned potentials, bonds of the slab parted under 81% of the clusters of four that were let down on it. Such structures are many, so a lower one may well have been missed, for the lone adatom too.", "The program questioned the state or energy of the free atom in PBEsol (fractionally_occupied_shell)."]}, "run_times": ["relaxations with a learned potential, and not DFT, 2 runs (111 atoms): 10 to 16 s each on one shared H100.", "search for a cluster's structures on the learned potential PET-MAD-S v1.6.0 (111 atoms): 1,674 s on 8 vCPUs (AMD EPYC).", "search for a cluster's structures on the learned potential PET-OMat-S v1.0.0 (111 atoms): 579 s on 8 vCPUs (Intel Xeon).", "r²SCAN+rVV10 points of a first look at a cluster, in the DFT code, 4 runs (111 atoms): 69 to 73 s each on 8 vCPUs (AMD EPYC).", "r²SCAN+rVV10 points of a first look at a cluster (first steps chosen on PET-MAD-S v1.6.0, corrected to them), in the DFT code (111 atoms): 103 s on 8 vCPUs (AMD EPYC).", "r²SCAN+rVV10 points of a first look at a cluster (first steps chosen on PET-OMat-S v1.0.0, corrected to them), in the DFT code, 3 runs (111 atoms): 75 to 81 s each on 8 vCPUs (AMD EPYC).", "r²SCAN+rVV10 points that relax a cluster, with the search for lower states (first steps chosen on PET-MAD-S v1.6.0, corrected to them), in the DFT code (111 atoms): 1,029 s on 32 vCPUs (AMD EPYC).", "search for a cluster's structures at the lone adatom's depth, on the learned potential PET-MAD-S v1.6.0 (111 atoms): 425 s on 16 vCPUs (AMD EPYC).", "search for a cluster's structures at the lone adatom's depth, on the learned potential PET-OMat-S v1.0.0 (111 atoms): 163 s on 16 vCPUs (AMD EPYC).", "r²SCAN+rVV10 points of a first look at a cluster (first steps chosen on PET-MAD-S v1.6.0, corrected to them), in the DFT code, 2 runs (111 atoms): 23 to 30 s each on one H100.", "r²SCAN+rVV10 points of a first look at a cluster (first steps chosen on PET-OMat-S v1.0.0, corrected to them), in the DFT code, 2 runs (111 atoms): 22 to 30 s each on one H100.", "r²SCAN+rVV10 points that relax a cluster, with the search for lower states (first steps chosen on PET-MAD-S v1.6.0, corrected to them), in the DFT code (111 atoms): 64 s on one H100.", "RPBE points that relax a cluster, with the search for lower states (first steps chosen on PET-MAD-S v1.6.0, corrected to them), in the DFT code (111 atoms): 42 s on one H100.", "PBEsol points that relax a cluster, with the search for lower states (first steps chosen on PET-MAD-S v1.6.0, corrected to them), in the DFT code (111 atoms): 63 s on one H100.", "r²SCAN+rVV10 single points of a cluster lifted off its slab, with the search for lower states, in the DFT code (3 atoms): 14 s on one H100.", "r²SCAN+rVV10 points that relax a cluster, with the search for lower states, in the DFT code (111 atoms): 230 s on one H100."]}